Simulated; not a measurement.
{"subject": "Diffusion of F along the Σ5 (001) twist boundary of W (bcc)", "series": ["Solutes and the host's own atoms diffusing along the Σ5 (001) twist boundary of W (bcc), in which the moving element changes", "Diffusion of F along grain boundaries of W (bcc), in which the boundary changes", "Diffusion of F along the Σ5 (001) twist boundary of metals, in which the host changes"], "method": "Plane-wave PAW r²SCAN, at a cutoff of 570 eV, with no spin–orbit coupling, zero-point energy, tunnelling or entropy. The periodic cell has 164 sites and one defect, 10.0 Å from its images. Its size is fixed, as are the atoms at its second boundary, 13.9 Å away on one side and 12.6 Å on the other side. The perfect crystal's cell has 128 sites, and meshes that are about as dense. A learned potential proposed the defect's forms and the hops between them, some of several atoms at once, within about 4.5 Å of the boundary. An optimiser of ours then relaxed on r²SCAN's forces the forms that might be lowest, and the forms and saddles of the lowest routes, aiming at 0.03 eV/Å, on 4 k-points and with a Gaussian smearing of 0.25 eV. Those runs had no spin. Hops in which atoms pass from site to site in a ring round the cell were left out. Each relaxed hop was traced from end to end, in steps that move no atom by more than about 1 Å, so a short one may have no points but its ends and its top. No frequencies were calculated. Each energy is a single point on 23 k-points, with a search for lower electronic states, extrapolated from a smearing of 0.15 eV. There the program solves a few k-points and interpolates to the rest, and the search's trials take a coarser mesh. The other methods are such single points on r²SCAN's deciding structures, on 23 k-points, scaled to their own volume of W: PBEsol (510 eV, lengths × 0.9952) and RPBE (510 eV, lengths × 1.0091). Lengths, charges and moments are r²SCAN's. A route is a chain of hops that carries F on without end, at least partly along the named direction, and its migration barrier is its highest point over that defect's lowest form. A guest and its vacancy or extra atom travel together, within about half the cell's width, so routes on which they part are left out. Each activation energy counts from the lowest state in its own cell, so where the boundary binds the mover it can have a higher one than the crystal and still carry more. An activation energy adds the cost of forming that defect from the lowest state of F in the same cell, with the host's atoms taken from or given to the perfect crystal.", "known_errors": "In random cases without a gap, a second search, twice as hard and on another potential, changed the easiest direction's value by 0.03 eV on average (2% of the mean value), and by over 0.1 eV in 4 of 32, and the other direction's by 0.02 eV on average (1% of the mean value), and by over 0.1 eV in 3 of 32. In tests, mostly of metals' grain boundaries, a new search in a cell of about twice the area changed the easiest direction's value by 0.15 eV on average (8% of the mean value), and by over 0.1 eV in 7 of 12, and the other direction's by 0.13 eV on average (6% of the mean value), and by over 0.1 eV in 3 of 11. One ordered boundary or interface at 0 K isn't a real one, which is more disordered and has many routes.", "lab_check": "This sort missed its lab check, of activation energies in metals. Differences between guests in one metal were off by 0.41 eV, or 148% of their measured size. Differences between metals' self-diffusion were off by 0.50 eV, or 54% of their measured size. Most guests' measurements are of the triple product, which includes segregation, and were compared with the route's top over the guest in the perfect crystal. The median of three of our higher-energy boundaries stood for a polycrystal. Each was taken in its easiest direction, though a real polycrystal needs the harder ones too.", "clean_boundary": {"method": "r²SCAN", "crystal": "bcc", "sigma": 5, "disorientation_deg": 36.87, "energy_J_m2": 3.017, "excess_volume_A": 0.27, "work_of_separation_J_m2": 5.6, "roomiest_hole_radius_A": 2.18, "roomiest_hole_radius_in_the_bulk_A": 1.77, "repeat_in_coincidence_cells": 1, "found_by": "A search of 3,122 trials on interatomic potentials, ranked by the learned PET-MAD, varied the grains' slide, the boundary's number of atoms and its repeat, at the crystal's composition. r²SCAN relaxed the lowest candidates, and this is the lowest of those that ended soundly, or the simplest that ties with it. Another form lies within 3% of its energy."}, "in_the_perfect_crystal": [{"defect": "F on a site", "searched": {"PET-MAD": {"starts": 5, "forms": 2}, "r²SCAN": {"forms": 1}}, "forms": [{"form": "A", "F": {"neighbours_A": {"W": [2.19, 2.33, 2.34, 2.34, 2.35]}, "next_atom_beyond_those_A": 3.35, "Voronoi_volume_A3": 14.9, "from_the_nearest_W_site_A": 1.06, "Bader_charge_e": -0.79}, "over_the_lowest_form_eV": {"r²SCAN": 0.0}}], "lowest_form_over_the_lowest_state_of_F_here_eV": {"r²SCAN": 0.0, "PBEsol": 0.0, "RPBE": 0.0}}, {"defect": "F in place of W, with one W vacancy", "not_calculated": "The learned potential put this defect's forms, and any routes that it found, over 1 eV above another's."}, {"defect": "F as an interstitial", "searched": {"PET-MAD": {"starts": 22, "forms": 2, "paths": 70}, "r²SCAN": {"forms": 1, "paths": 5, "further_tops_looked_at": 5}}, "forms": [{"form": "A", "F": {"neighbours_A": {"W": [2.01, 2.01, 2.02, 2.02]}, "next_atom_beyond_those_A": 2.9, "Voronoi_volume_A3": 10.8, "Bader_charge_e": -0.84}, "over_the_lowest_form_eV": {"r²SCAN": 0.0}}], "lowest_form_over_the_lowest_state_of_F_here_eV": {"r²SCAN": 0.59, "PBEsol": 0.68, "RPBE": 0.81}, "main_hops": [{"hop": 1, "between_forms": ["A", "A"], "atoms_that_move_A": [["F", 1.12]], "F_at_the_top": {"neighbours_A": {"W": [1.97, 1.97, 2.04, 2.37, 2.37]}, "next_atom_beyond_those_A": 2.8, "Voronoi_volume_A3": 10.9, "Bader_charge_e": -0.85}, "top_over_its_two_ends_eV": {"r²SCAN": [0.37, 0.37]}, "top_over_the_lowest_form_eV": {"r²SCAN": 0.37}}], "lowest_route_in_any_direction": {"hops_in_a_repeat": 4, "repeat_A": 3.17, "highest_hop": 1, "migration_barrier_eV": {"r²SCAN": 0.37, "PBEsol": 0.36, "RPBE": 0.33}}}], "at_the_boundary": [{"defect": "F on a site", "searched": {"PET-MAD": {"starts": 42, "forms": 28}, "r²SCAN": {"forms": 6}}, "forms": [{"form": "A", "F": {"height_A": 0.94, "neighbours_A": {"W": [2.08, 2.23, 2.5, 2.68, 2.79]}, "next_atom_beyond_those_A": 3.18, "Voronoi_volume_A3": 16.9, "from_the_nearest_W_site_A": 1.14, "Bader_charge_e": -0.8}, "over_the_lowest_form_eV": {"r²SCAN": 0.0}}, {"form": "B", "F": {"height_A": 1.48, "neighbours_A": {"W": [2.13, 2.23, 2.29]}, "next_atom_beyond_those_A": 2.71, "Voronoi_volume_A3": 16.3, "from_the_nearest_W_site_A": 0.99, "Bader_charge_e": -0.79}, "over_the_lowest_form_eV": {"r²SCAN": 0.11}}], "lowest_form_over_the_lowest_state_of_F_here_eV": {"r²SCAN": 0.43, "PBEsol": 0.54, "RPBE": 0.3}}, {"defect": "F in place of W, with one W vacancy", "not_calculated": "The learned potential put this defect's forms, and any routes that it found, over 1 eV above another's."}, {"defect": "F as an interstitial", "searched": {"PET-MAD": {"starts": 224, "forms": 75, "paths": 385}, "r²SCAN": {"forms": 10, "paths": 7, "further_tops_looked_at": 10}}, "forms": [{"form": "A", "F": {"height_A": 0.02, "neighbours_A": {"W": [2.23, 2.27, 2.39, 2.42, 2.53, 2.55, 2.57]}, "next_atom_beyond_those_A": 3.44, "Voronoi_volume_A3": 13.2, "Bader_charge_e": -0.83}, "over_the_lowest_form_eV": {"r²SCAN": 0.0}}, {"form": "B", "F": {"height_A": 0.9, "neighbours_A": {"W": [2.24, 2.27, 2.39, 2.42, 2.54, 2.54, 2.57]}, "next_atom_beyond_those_A": 3.44, "Voronoi_volume_A3": 13.2, "Bader_charge_e": -0.83}, "host_atoms_well_off_their_sites": 2, "over_the_lowest_form_eV": {"r²SCAN": 0.01}}, {"form": "C", "F": {"height_A": 1.22, "neighbours_A": {"W": [2.07, 2.12, 2.14, 2.23]}, "next_atom_beyond_those_A": 2.98, "Voronoi_volume_A3": 13.8, "Bader_charge_e": -0.83}, "host_atoms_well_off_their_sites": 1, "over_the_lowest_form_eV": {"r²SCAN": 0.13}}, {"form": "D", "F": {"height_A": 1.22, "neighbours_A": {"W": [2.07, 2.12, 2.15, 2.23]}, "next_atom_beyond_those_A": 2.98, "Voronoi_volume_A3": 13.9, "Bader_charge_e": -0.83}, "host_atoms_well_off_their_sites": 1, "over_the_lowest_form_eV": {"r²SCAN": 0.13}}, {"form": "E", "F": {"height_A": 0.28, "neighbours_A": {"W": [2.08, 2.11, 2.16, 2.21]}, "next_atom_beyond_those_A": 2.98, "Voronoi_volume_A3": 13.8, "Bader_charge_e": -0.83}, "over_the_lowest_form_eV": {"r²SCAN": 0.23}}, {"form": "F", "F": {"height_A": 0.29, "neighbours_A": {"W": [2.08, 2.11, 2.15, 2.21]}, "next_atom_beyond_those_A": 2.99, "Voronoi_volume_A3": 13.8, "Bader_charge_e": -0.83}, "over_the_lowest_form_eV": {"r²SCAN": 0.25}}, {"form": "G", "F": {"height_A": 0.35, "neighbours_A": {"W": [2.14, 2.15, 2.17, 2.17]}, "next_atom_beyond_those_A": 2.78, "Voronoi_volume_A3": 13.0, "Bader_charge_e": -0.83}, "over_the_lowest_form_eV": {"r²SCAN": 0.73}}], "lowest_form_over_the_lowest_state_of_F_here_eV": {"r²SCAN": 0.0, "PBEsol": 0.0, "RPBE": 0.0}, "main_hops": [{"hop": 1, "between_forms": ["B", "D"], "atoms_that_move_A": [["F", 1.96]], "F_at_the_top": {"height_A": 1.18, "neighbours_A": {"W": [2.06, 2.1, 2.17]}, "next_atom_beyond_those_A": 2.51, "Voronoi_volume_A3": 13.2, "Bader_charge_e": -0.83}, "top_over_its_two_ends_eV": {"r²SCAN": [0.59, 0.46]}, "top_over_the_lowest_form_eV": {"r²SCAN": 0.59}}, {"hop": 2, "between_forms": ["F", "G"], "atoms_that_move_A": [["F", 1.55]], "F_at_the_top": {"height_A": 0.34, "neighbours_A": {"W": [2.14, 2.15, 2.16, 2.44, 2.48]}, "next_atom_beyond_those_A": 2.92, "Voronoi_volume_A3": 13.1, "Bader_charge_e": -0.84}, "top_over_its_two_ends_eV": {"r²SCAN": [0.54, 0.06]}, "top_over_the_lowest_form_eV": {"r²SCAN": 0.78}}, {"hop": 3, "between_forms": ["E", "D"], "atoms_that_move_A": [["F", 2.46], ["W", 1.26]], "F_at_the_top": {"height_A": 0.45, "neighbours_A": {"W": [2.13, 2.15, 2.15]}, "next_atom_beyond_those_A": 2.44, "Voronoi_volume_A3": 13.1, "Bader_charge_e": -0.84}, "top_over_its_two_ends_eV": {"r²SCAN": [0.55, 0.66]}, "top_over_the_lowest_form_eV": {"r²SCAN": 0.78}}, {"hop": 4, "between_forms": ["G", "C"], "atoms_that_move_A": [["F", 2.25], ["W", 0.94]], "F_at_the_top": {"height_A": 0.46, "neighbours_A": {"W": [2.12, 2.15, 2.15]}, "next_atom_beyond_those_A": 2.44, "Voronoi_volume_A3": 13.0, "Bader_charge_e": -0.84}, "top_over_its_two_ends_eV": {"r²SCAN": [0.09, 0.69]}, "top_over_the_lowest_form_eV": {"r²SCAN": 0.82}}], "lowest_route_along_[310]": {"hops_in_a_repeat": 7, "repeat_A": {"[310]": 5.01, "[-130]": 5.01}, "highest_hop": 4, "migration_barrier_eV": {"r²SCAN": 0.82, "PBEsol": 0.81, "RPBE": 0.78}}, "lowest_route_along_[-130]": {"hops_in_a_repeat": 7, "repeat_A": {"[310]": 5.01, "[-130]": 5.01}, "highest_hop": 4, "migration_barrier_eV": {"r²SCAN": 0.82, "PBEsol": 0.81, "RPBE": 0.78}}}], "result": {"in the perfect crystal": {"carried_in_r²SCAN_by": "F as an interstitial", "activation_energy_eV": {"r²SCAN": 0.96, "PBEsol": 1.04, "RPBE": 1.14}}, "along [310]": {"carried_in_r²SCAN_by": "F as an interstitial", "activation_energy_eV": {"r²SCAN": 0.82, "PBEsol": 0.81, "RPBE": 0.78}}, "along [-130]": {"carried_in_r²SCAN_by": "F as an interstitial", "activation_energy_eV": {"r²SCAN": 0.82, "PBEsol": 0.81, "RPBE": 0.78}}, "segregation_energy_eV_negative_if_bound": {"r²SCAN": -3.2, "PBEsol": -2.93, "RPBE": -2.77}, "easiest_top_over_the_lowest_state_in_the_perfect_crystal_eV": {"r²SCAN": -2.39, "PBEsol": -2.11, "RPBE": -1.99}, "easiest_direction_less_the_perfect_crystal_eV": {"r²SCAN": -0.14, "PBEsol": -0.23, "RPBE": -0.36}, "agreement": "The methods agree on the sign. In r²SCAN, PBEsol and RPBE the activation energy is lower along the boundary. They span 0.22 eV, or 61% of the largest.", "with_the_segregation_energy_counted": {"about": "That difference plus the segregation energy is the change in the activation energy of the flux of F, while it's dilute and in equilibrium with the perfect crystal. A strongly bound one soon fills its sites, and then gains less.", "easiest_direction_less_the_perfect_crystal_eV": {"r²SCAN": -3.34, "PBEsol": -3.15, "RPBE": -3.13}, "agreement": "The methods agree on the sign. In r²SCAN, PBEsol and RPBE that flux has a lower activation energy along the boundary. They span 0.21 eV, or 6% of the largest."}, "log10_rates": {"about": "The common logarithm of (kT/h) exp(−E/kT), per second, with that activation energy as E. The prefactor is assumed, and entropies and correlation are left out, so it may be off by a few powers of ten.", "at_100_C": {"easiest direction": {"r²SCAN": 1.8, "PBEsol": 2.0, "RPBE": 2.4, "spread": 0.6}, "perfect crystal": {"r²SCAN": -0.1, "PBEsol": -1.2, "RPBE": -2.5, "spread": 2.4}}, "at_400_C": {"easiest direction": {"r²SCAN": 7.0, "PBEsol": 7.1, "RPBE": 7.3, "spread": 0.3}, "perfect crystal": {"r²SCAN": 6.0, "PBEsol": 5.4, "RPBE": 4.6, "spread": 1.4}}}}, "structures": {"of": "F as an interstitial, at the boundary, relaxed in r²SCAN", "cell_A": [[10.0212, 0.0, 0.0], [0.0, 10.0212, 0.0], [-1.0159, -0.998, 26.5271]], "boundary_at_z_A": 13.26, "symbols": "W W W W W W W W W W W W W W W W W W W W W W W W W W W W W W W W W W W W W W W W W W W W W W W W W W W W W W W W W W W W W W W W W W W W W W W W W W W W W W W W W W W W W W W W W W W W W W W W W W W W W W W W W W W W W W W W W W W W W W W W W W W W W W W W W W W W W W W W W W W W W W W W W W W W W W W W W W W W W W W W W W W W F", "lowest_form_A": [[3.92, 2.61, 0.4], [5.11, -0.62, 0.41], [2.42, -0.07, 0.87], [6.6, 2.07, 0.87], [4.51, -4.01, 0.87], [4.86, 0.54, 24.97], [2.14, -0.53, 24.98], [2.71, -3.55, 25.26], [4.3, 3.55, 25.27], [6.58, -1.28, 25.9], [5.44, -3.73, 25.91], [8.94, 7.62, 0.4], [10.12, 4.39, 0.41], [7.43, 4.94, 0.87], [11.61, 7.08, 0.87], [9.52, 1.0, 0.87], [9.87, 5.56, 24.97], [7.15, 4.48, 24.98], [7.72, 1.46, 25.26], [9.31, 8.56, 25.27], [11.58, 3.73, 25.9], [10.45, 1.28, 25.91], [7.5, -0.05, 2.28], [6.53, -2.96, 2.28], [3.54, -2.0, 2.36], [5.48, 4.0, 2.36], [4.51, 1.0, 2.43], [5.52, -1.0, 3.88], [3.5, 3.0, 3.89], [4.51, -4.01, 3.93], [6.53, 2.0, 3.94], [2.49, 0.0, 3.94], [7.52, -0.01, 5.49], [3.51, -2.0, 5.5], [6.51, -3.0, 5.5], [5.51, 4.01, 5.5], [4.51, 1.0, 5.52], [5.51, -1.0, 7.07], [4.51, -4.01, 7.08], [6.52, 2.0, 7.08], [3.51, 3.0, 7.07], [2.5, 0.0, 7.09], [7.52, -0.01, 8.64], [3.5, -2.0, 8.63], [0.49, -1.0, 8.64], [6.51, -3.0, 8.68], [4.51, 0.99, 8.68], [5.5, -0.99, 10.22], [4.53, -4.01, 10.2], [6.5, 2.0, 10.22], [3.5, 2.96, 10.25], [2.5, 0.04, 10.26], [0.48, -1.01, 11.73], [3.44, -1.99, 11.68], [7.58, 0.06, 11.74], [4.66, 0.86, 11.95], [6.26, -2.86, 11.98], [3.58, 2.8, 13.29], [2.42, 0.21, 13.29], [5.04, -4.7, 14.05], [6.54, 2.37, 13.62], [6.75, -0.41, 14.15], [4.28, -1.48, 14.16], [4.81, 0.73, 15.45], [6.16, -2.67, 15.51], [1.96, -0.54, 15.72], [4.05, 3.56, 15.72], [3.0, -3.5, 15.67], [6.95, -0.5, 17.17], [5.01, -4.5, 17.23], [6.02, 2.5, 17.22], [3.0, 1.51, 17.26], [4.04, -1.51, 17.17], [5.0, 0.5, 18.76], [6.01, -2.51, 18.77], [4.0, 3.52, 18.8], [3.0, -3.5, 18.78], [2.0, -0.51, 18.81], [1.0, -2.5, 20.36], [7.0, -0.49, 20.35], [5.01, -4.51, 20.36], [3.0, 1.51, 20.38], [4.01, -1.5, 20.36], [6.0, -2.5, 21.93], [4.97, 0.5, 21.94], [3.0, -3.49, 21.94], [4.0, 3.5, 21.94], [2.03, -0.49, 21.95], [1.0, -2.5, 23.45], [4.97, -4.55, 23.46], [7.04, -0.45, 23.46], [2.89, 1.62, 23.61], [4.1, -1.61, 23.6], [12.51, 4.96, 2.28], [11.54, 2.06, 2.28], [8.55, 3.01, 2.36], [10.5, 9.01, 2.36], [9.52, 6.01, 2.43], [10.53, 4.01, 3.88], [8.51, 8.01, 3.89], [9.52, 1.0, 3.93], [11.54, 7.01, 3.94], [7.5, 5.01, 3.94], [12.53, 5.0, 5.48], [8.52, 3.01, 5.5], [11.52, 2.01, 5.49], [10.52, 9.02, 5.5], [9.52, 6.01, 5.53], [10.52, 4.01, 7.07], [9.52, 1.0, 7.08], [11.52, 7.01, 7.08], [8.51, 8.01, 7.08], [7.51, 5.01, 7.09], [12.53, 5.0, 8.63], [8.51, 3.01, 8.64], [5.51, 4.01, 8.64], [11.52, 2.01, 8.67], [9.52, 6.01, 8.69], [10.53, 4.0, 10.21], [9.53, 1.0, 10.22], [11.5, 7.01, 10.21], [8.49, 7.97, 10.28], [7.53, 5.06, 10.28], [5.52, 4.01, 11.73], [8.45, 2.95, 11.74], [12.59, 4.99, 11.67], [9.78, 5.86, 12.0], [11.37, 2.14, 11.94], [8.5, 7.8, 13.25], [7.53, 5.24, 13.25], [9.49, 0.64, 13.62], [10.99, 7.71, 14.06], [11.73, 4.5, 14.16], [9.27, 3.43, 14.15], [9.86, 5.69, 15.52], [11.21, 2.29, 15.45], [7.0, 4.43, 15.72], [9.02, 8.61, 15.72], [8.01, 1.51, 15.72], [11.98, 4.52, 17.16], [10.01, 0.52, 17.23], [11.01, 7.51, 17.23], [8.01, 6.52, 17.25], [9.07, 3.52, 17.18], [10.01, 5.52, 18.77], [11.02, 2.51, 18.77], [9.01, 8.53, 18.81], [8.01, 1.51, 18.8], [7.02, 4.5, 18.81], [6.01, 2.51, 20.35], [12.01, 4.52, 20.34], [10.02, 0.5, 20.35], [8.01, 6.52, 20.38], [9.02, 3.51, 20.37], [11.02, 2.51, 21.94], [9.99, 5.51, 21.94], [8.01, 1.52, 21.94], [9.01, 8.51, 21.94], [7.04, 4.52, 21.95], [6.01, 2.51, 23.45], [9.98, 0.46, 23.46], [12.05, 4.56, 23.45], [7.9, 6.63, 23.61], [9.12, 3.4, 23.61], [3.05, -3.56, 13.28]], "top_of_the_easiest_route_A": [[3.92, 2.61, 0.4], [5.11, -0.62, 0.41], [2.42, -0.07, 0.87], [6.6, 2.07, 0.87], [4.51, -4.01, 0.87], [4.86, 0.54, 24.97], [2.14, -0.53, 24.98], [2.71, -3.55, 25.26], [4.3, 3.55, 25.27], [6.58, -1.28, 25.9], [5.44, -3.73, 25.91], [8.94, 7.62, 0.4], [10.12, 4.39, 0.41], [7.43, 4.94, 0.87], [11.61, 7.08, 0.87], [9.52, 1.0, 0.87], [9.87, 5.56, 24.97], [7.15, 4.48, 24.98], [7.72, 1.46, 25.26], [9.31, 8.56, 25.27], [11.58, 3.73, 25.9], [10.45, 1.28, 25.91], [7.5, -0.04, 2.28], [6.52, -2.94, 2.28], [3.53, -1.99, 2.36], [5.48, 4.01, 2.36], [4.5, 1.01, 2.42], [5.5, -0.99, 3.88], [3.49, 3.02, 3.88], [4.5, -3.99, 3.92], [6.52, 2.02, 3.93], [2.47, 0.02, 3.93], [7.5, 0.01, 5.48], [3.49, -1.98, 5.49], [6.5, -2.98, 5.49], [5.49, 4.04, 5.49], [4.49, 1.02, 5.5], [5.49, -0.98, 7.05], [4.49, -3.98, 7.06], [6.49, 2.04, 7.07], [3.48, 3.04, 7.05], [2.47, 0.03, 7.07], [7.5, 0.03, 8.62], [3.47, -1.97, 8.63], [0.45, -0.98, 8.64], [6.49, -2.96, 8.69], [4.48, 1.04, 8.61], [5.48, -0.94, 10.18], [4.51, -3.95, 10.21], [6.47, 2.04, 10.2], [3.48, 3.02, 10.2], [2.46, 0.08, 10.2], [0.48, -0.98, 11.7], [3.41, -2.01, 11.74], [7.54, 0.06, 11.72], [4.5, 0.97, 11.65], [6.05, -2.64, 12.22], [3.5, 2.91, 13.21], [2.35, 0.25, 13.23], [4.83, -4.6, 13.99], [6.56, 2.56, 13.68], [6.92, -0.54, 14.18], [4.15, -1.67, 14.22], [4.97, 0.48, 15.78], [6.15, -2.68, 15.56], [1.99, -0.58, 15.68], [4.07, 3.53, 15.74], [3.02, -3.53, 15.7], [7.01, -0.54, 17.23], [5.04, -4.54, 17.23], [6.05, 2.46, 17.23], [3.04, 1.46, 17.24], [4.06, -1.54, 17.25], [5.03, 0.47, 18.84], [6.04, -2.54, 18.8], [4.03, 3.48, 18.82], [3.02, -3.54, 18.81], [2.02, -0.53, 18.81], [1.01, -2.53, 20.36], [7.03, -0.52, 20.36], [5.03, -4.54, 20.36], [3.02, 1.48, 20.39], [4.03, -1.53, 20.39], [6.02, -2.52, 21.94], [4.99, 0.48, 21.96], [3.01, -3.51, 21.95], [4.02, 3.48, 21.95], [2.04, -0.51, 21.95], [1.0, -2.51, 23.45], [4.98, -4.57, 23.46], [7.06, -0.46, 23.46], [2.9, 1.61, 23.61], [4.11, -1.62, 23.62], [12.51, 4.97, 2.28], [11.53, 2.06, 2.28], [8.54, 3.02, 2.36], [10.49, 9.02, 2.36], [9.51, 6.02, 2.43], [10.52, 4.03, 3.88], [8.5, 8.03, 3.89], [9.51, 1.02, 3.92], [11.53, 7.03, 3.94], [7.48, 5.03, 3.94], [12.51, 5.03, 5.48], [8.51, 3.03, 5.49], [11.5, 2.03, 5.48], [10.5, 9.04, 5.49], [9.5, 6.04, 5.52], [10.5, 4.04, 7.04], [9.49, 1.03, 7.07], [11.5, 7.04, 7.07], [8.49, 8.04, 7.08], [7.49, 5.05, 7.09], [12.52, 5.05, 8.63], [8.48, 3.04, 8.63], [5.49, 4.05, 8.63], [11.49, 2.04, 8.65], [9.49, 6.04, 8.7], [10.5, 4.04, 10.16], [9.49, 1.04, 10.23], [11.48, 7.04, 10.22], [8.47, 8.01, 10.3], [7.51, 5.11, 10.3], [5.5, 4.08, 11.7], [8.4, 3.0, 11.73], [12.6, 5.14, 11.72], [9.94, 5.64, 12.21], [11.29, 2.25, 11.96], [8.57, 7.75, 13.21], [7.47, 5.3, 13.26], [9.68, 0.49, 13.79], [11.28, 7.57, 13.87], [11.87, 4.58, 14.18], [9.26, 3.44, 14.13], [9.92, 5.62, 15.54], [11.2, 2.35, 15.5], [7.02, 4.4, 15.69], [9.07, 8.55, 15.68], [8.05, 1.48, 15.7], [12.02, 4.48, 17.2], [10.05, 0.48, 17.2], [11.04, 7.48, 17.21], [8.04, 6.48, 17.22], [9.08, 3.48, 17.19], [10.03, 5.49, 18.77], [11.05, 2.48, 18.77], [9.04, 8.49, 18.8], [8.04, 1.48, 18.81], [7.04, 4.48, 18.8], [6.03, 2.48, 20.36], [12.04, 4.49, 20.35], [10.04, 0.48, 20.36], [8.03, 6.49, 20.38], [9.04, 3.49, 20.37], [11.03, 2.49, 21.94], [10.0, 5.49, 21.94], [8.03, 1.5, 21.95], [9.03, 8.49, 21.95], [7.06, 4.5, 21.95], [6.02, 2.5, 23.45], [9.99, 0.44, 23.46], [12.06, 4.55, 23.46], [7.92, 6.62, 23.61], [9.12, 3.39, 23.61], [5.04, 1.08, 13.72]]}, "run_times": ["search for forms and paths on the learned potential PET-MAD, 23 runs (127 to 165 atoms): 2 to 936 s each on 8 vCPUs (AMD EPYC, Intel Xeon).", "search for forms and paths on the learned potential PET-MAD, 2 runs (163 to 165 atoms): 1,582 to 8,159 s each on 16 vCPUs (AMD EPYC, Intel Xeon).", "r²SCAN relaxations of forms, paths and saddles in the DFT code, 33 runs (128 to 165 atoms): 172 to 3,293 s each on 16 vCPUs (AMD EPYC, Intel Xeon).", "r²SCAN single point, with a search for lower electronic states, in the DFT code, 4 runs (129 to 164 atoms): 44 to 71 s each on one H100.", "PBEsol stresses of the perfect crystal, for its lattice, in the DFT code (1 atoms): 4 s on 16 vCPUs (AMD EPYC).", "PBEsol single point, with a search for lower electronic states, in the DFT code, 7 runs (129 to 165 atoms): 17 to 36 s each on one H100.", "RPBE stresses of the perfect crystal, for its lattice, in the DFT code (1 atoms): 5 s on 16 vCPUs (AMD EPYC).", "RPBE single point, with a search for lower electronic states, in the DFT code, 6 runs (164 to 165 atoms): 30 to 46 s each on one H100.", "r²SCAN single point, with a search for lower electronic states, in the DFT code, 12 runs (128 to 165 atoms): 372 to 4,741 s each on 16 vCPUs (AMD EPYC, Intel Xeon, Intel Xeon 6975P-C).", "r²SCAN single point, with a search for lower electronic states, in the DFT code, 2 runs (128 to 129 atoms): 40 to 42 s each on one H200.", "PBEsol single point, with a search for lower electronic states, in the DFT code, 2 runs (128 to 129 atoms): 18 to 19 s each on one H200.", "RPBE single point, with a search for lower electronic states, in the DFT code, 3 runs (128 to 129 atoms): 16 to 21 s each on one H200.", "r²SCAN relaxations of forms, paths and saddles in the DFT code, 5 runs (129 atoms): 147 to 1,610 s each on 8 vCPUs (AMD EPYC).", "r²SCAN relaxations of forms, paths and saddles in the DFT code, in which at least one calculation stopped for want of memory: 202 s on 8 vCPUs (AMD EPYC).", "PBEsol single point, with a search for lower electronic states, in the DFT code (128 atoms): 125 s on 16 vCPUs (AMD EPYC).", "RPBE single point, with a search for lower electronic states, in the DFT code (128 atoms): 130 s on 16 vCPUs (AMD EPYC)."]}